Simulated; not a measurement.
{"material": "Cmcm VB(111) on P-3m1 CaMg₂As₂(10-11)", "family": "metals on semiconductors and insulators", "design": {"substrate": "CaMg2As2", "film": "VB", "fit": 1}, "method": "One abrupt interface between two stoichiometric slabs in vacuum, at 0 K, with the film strained to the substrate. Indices are on the axes of each space group's standard setting. Each crystal was relaxed beforehand in r²SCAN+rVV10 in VASP. The learned potential PET-MAD ranked its faces and endings, and with D3 chose the arrangement, and but for magnetic metals and some other magnets set the film's thinning and inner displacements and each slab's far face, which DFT holds as they are. r²SCAN+rVV10 in our DFT code (PAW, 480 eV, dipole correction) relaxed up to 6 Å on each side of the interface, and the same atoms of each slab alone, for up to three pairs of endings. The values are those of the pair with the highest work of separation less the cost of its two cuts, which is the potential's less what the bare slabs gain in DFT. Band edges are those of the unstrained bulk crystals in HSE06, plus any spin–orbit shift from r²SCAN in VASP, lined up by the atoms' potentials in each slab's middle, and followed to the interface along any field there.", "check_against_measurements": {"summary": "The barriers were compared with published measurements on 249 pairs, whatever face was measured and with a pair's two barriers related by its measured gap, and were 0.45 eV off for electrons and 0.53 for holes (root mean square), with the largest misses on wide gaps. Their differences between two substrates under one metal beat predicting none, though for electrons only narrowly without the gaps of over 5 eV, but those between two metals on one substrate didn't: they were 0.44 eV off against 0.38, though 70% of those measured at 0.2 eV or more had the right sign. The works were compared with those of 62 pairs, mostly from liquid drops on ceramics or glass and then raised by 28% (the median by which the solid metals' calculated surface energies exceed their liquids' measured surface tensions), and were 0.76 J/m² too high on average, most of all on nitrides, SiC and diamond, and their differences were worse than predicting none (1.04 against 0.54 J/m²). The dipole is unchecked. Where two metals' barriers were calculated to differ by 0.65 eV or more, the measured difference was typically a third of that, so a ranking of metals is the calculation's, and may not hold in real contacts. The 25 electron barriers that were calculated at 0.6 eV or less, with 1.5 eV or more for holes, were 0.5 eV too low on average. About a fifth of the library was added after this comparison: most of its magnets, ordered alloys and semimetals, every crystal of over 24 atoms, and those with Pr, Nd or a noble gas. Eleven electron barriers with those metals, seven of them Cr's, were then 0.77 eV off, or 0.43 without Cr on BN, which was 2.2 eV too low. Three more were stopped unfinished.", "properties": {"electron barrier": {"bar": "missed, with an error in a change of substrate of 0.63 eV, against a bar of 0.40 and 1.31 for predicting no change", "least_change_taken_as_resolved": "0.65 eV"}, "hole barrier": {"bar": "missed, with an error in a change of substrate of 0.80 eV, against a bar of 0.40 and 1.71 for predicting no change", "least_change_taken_as_resolved": "0.8 eV"}}, "failed": {"a barrier's change between two metals on one substrate": "an error of 0.44 eV, against a bar of 0.40 and 0.38 for predicting no change", "work of separation": "an error in a change of 1.04 J/m², against a bar of 0.45 and 0.54 for predicting no change"}}, "known_limit": "Against measurements of liquid metals on crystals with a gap, this method's works of separation did worse than predicting no change. They are those of ideal, clean faces, and can be many times the measured ones, above all on diamond, SiC and nitrides.", "warnings": ["Nothing tests how far the two crystals would react in time, or whether this interface could be grown. Other faces, endings or oxygen contents can give very different values."], "substrate": {"formula": "CaMg2As2", "space_group": "P-3m1", "lattice_lengths_A": [4.335, 4.335, 7.099], "face": "(10-11)", "cells_in_the_ending": 1, "outer_planes_before_relaxing": "Mg, CaAs at 0.9 Å, As at 1.3 Å, Mg at 2.0 Å", "on_the_relaxed_bare_face": "each element's outermost atom lies at a depth of 0.0 Å for Mg, 0.4 Å for As and 0.8 Å for Ca", "hse06_gap_eV": 1.84, "r2scan_rvv10_gap_without_spin_orbit_coupling_eV": 1.64, "spin_orbit_coupling_included": true, "bare_ionisation_energy_eV": 4.03, "bare_electron_affinity_eV": 2.19}, "film": {"formula": "VB", "space_group": "Cmcm", "lattice_lengths_A": [3.031, 7.999, 2.955], "face": "(111)", "cells_in_the_ending": 1, "outer_planes_before_relaxing": "VB, VB at 0.7 Å, VB at 2.1 Å, VB at 2.7 Å", "on_the_relaxed_bare_face": "each element's outermost atom lies at a depth of 0.0 Å for B and 0.2 Å for V", "note": "The lattice lengths are the unstrained crystal's, and the bare levels the strained film's.", "bare_work_function_eV": 4.7}, "fit": "2 cells of VB(111) on 1 of CaMg₂As₂(10-11), with [1-10] along [1-210], in 34.8 Å² and 78 atoms; the film is strained by +1.4% and −1.9% in the plane and +0.2% along its normal", "values": {"electron_barrier_eV": 1.08, "hole_barrier_eV": 0.76, "work_of_separation_J_per_m2": 1.66, "shortest_distance_across_A": 2.21, "interface_dipole_eV": 1.43}, "standard_errors": {}, "definitions": {"electron_barrier_eV": "The substrate's conduction edge less the Fermi level.", "hole_barrier_eV": "The Fermi level less the substrate's valence edge.", "work_of_separation_J_per_m2": "The energy to part the interface into two relaxed slabs, with the film still strained.", "shortest_distance_across_A": "The shortest distance between an atom of the substrate and one of the film.", "interface_dipole_eV": "How far joining raises the film's levels against the substrate's, from where a common vacuum level puts them."}, "search": ["the learned potential PET-MAD, with D3's dispersion, relaxed 32 placings, and has a work of separation of 1.81 J/m² for this one", "CaMg₂As₂ ends, before relaxing and in one cell of its face, in Mg, CaAs at 0.9 Å, As at 1.3 Å, Mg at 2.0 Å", "VB ends, before relaxing and in one cell of its face, in VB, VB at 0.7 Å, VB at 2.1 Å, VB at 2.7 Å"], "other_endings": [], "bonding": "shortest distance across 2.21 Å (B–Mg, the film's atom first); contacts within 1.17 times their covalent radii and 0.7 Å of both atoms' shortest: B–Mg 2.9 per nm² at 2.21 Å, V–As 5.7 per nm² at 2.61–2.84 Å, B–Ca 2.9 per nm² at 2.92 Å, V–Ca 2.9 per nm² at 3.23 Å", "structure": {"cell_A": [[4.335, 0.0, 0.0], [-2.168, 8.031, 0.0], [0.0, 0.0, 44.8]], "symbols": "Mg As Ca As Mg Mg As Ca As Mg Mg As Ca As Mg Mg As Ca As Mg Mg As Ca As Mg Mg As Ca As Mg B V V B B V V B B V V B B V V B B V V B B V V B B V V B B V V B B V V B B V V B B V V B B V V B", "substrate_atoms": 30, "positions_from_the_learned_potential_A": [[2.17, 3.81, 7.0], [-0.0, 5.14, 7.44], [2.17, 7.33, 7.8], [2.17, 1.39, 7.98], [-0.0, 2.65, 8.8], [-0.0, 5.54, 10.06], [2.17, 6.88, 10.78], [2.17, 1.02, 11.07], [-0.0, 3.16, 11.38], [2.17, 4.48, 12.07], [2.17, 7.33, 13.39], [2.17, 0.61, 14.11], [0.0, 2.76, 14.39], [2.17, 4.92, 14.66], [0.0, 6.23, 15.38], [2.17, 1.05, 16.71], [0.0, 2.36, 17.43], [2.17, 4.52, 17.71], [-0.0, 6.68, 17.98], [2.17, 7.99, 18.7], [-0.0, 2.81, 20.03], [2.16, 4.13, 20.74], [-0.0, 6.29, 21.02], [0.01, 0.37, 21.3], [2.18, 1.68, 21.93], [2.21, 4.67, 23.3], [-0.02, 5.93, 24.18], [2.14, 7.99, 24.44], [2.28, 2.18, 24.42], [0.14, 3.43, 25.05], [-0.55, 4.12, 37.8], [-0.49, 2.01, 37.58], [1.6, 3.63, 37.22], [1.74, 1.44, 37.21], [2.63, 2.24, 35.8], [-0.49, 4.09, 35.61], [0.51, 1.7, 35.23], [1.71, 3.54, 35.04], [2.64, 4.35, 33.76], [2.75, 2.17, 33.58], [0.51, 3.81, 33.18], [0.62, 1.63, 33.0], [1.56, 2.42, 31.72], [2.74, 4.27, 31.55], [3.76, 1.88, 31.14], [0.62, 3.72, 30.97], [1.54, 4.54, 29.69], [1.65, 2.36, 29.5], [-0.6, 3.99, 29.14], [-0.48, 1.81, 28.91], [0.43, 2.62, 27.56], [1.66, 4.46, 27.54], [2.65, 2.04, 27.01], [-0.55, 3.96, 27.07], [2.71, 0.11, 37.8], [0.59, 6.02, 37.58], [-1.65, 7.64, 37.22], [2.82, 5.46, 37.21], [-0.62, 6.26, 35.8], [2.76, 0.07, 35.61], [1.6, 5.71, 35.23], [-1.54, 7.56, 35.04], [1.56, 0.33, 33.76], [-0.5, 6.19, 33.58], [1.59, 7.82, 33.18], [1.7, 5.64, 33.0], [-1.7, 6.44, 31.72], [1.66, 0.26, 31.54], [0.51, 5.9, 31.14], [1.7, 7.74, 30.96], [0.46, 0.52, 29.69], [-1.59, 6.38, 29.49], [0.49, 8.0, 29.1], [0.62, 5.84, 28.9], [1.57, 6.63, 27.51], [0.6, 0.44, 27.54], [-0.52, 6.07, 26.98], [0.62, 7.96, 26.93]], "relaxed_positions_A": [[2.17, 3.81, 7.0], [-0.0, 5.14, 7.44], [2.17, 7.33, 7.8], [2.17, 1.39, 7.98], [-0.0, 2.65, 8.8], [-0.0, 5.54, 10.06], [2.17, 6.88, 10.78], [2.17, 1.02, 11.07], [-0.0, 3.16, 11.38], [2.17, 4.48, 12.07], [2.17, 7.33, 13.39], [2.17, 0.61, 14.11], [0.0, 2.76, 14.39], [2.17, 4.92, 14.66], [0.0, 6.23, 15.38], [2.17, 1.05, 16.71], [0.0, 2.36, 17.43], [2.17, 4.52, 17.71], [0.0, 6.68, 17.98], [2.17, 7.99, 18.7], [0.0, 2.81, 20.03], [2.16, 4.13, 20.74], [-0.01, 6.29, 21.02], [0.0, 0.38, 21.29], [2.18, 1.68, 21.94], [2.18, 4.67, 23.31], [-0.05, 5.95, 24.18], [2.13, 8.0, 24.46], [2.26, 2.18, 24.45], [0.1, 3.46, 25.05], [-0.54, 4.13, 37.85], [-0.49, 2.02, 37.63], [1.6, 3.64, 37.27], [1.75, 1.45, 37.26], [2.64, 2.25, 35.85], [-0.48, 4.1, 35.66], [0.52, 1.71, 35.28], [1.71, 3.55, 35.09], [2.65, 4.36, 33.81], [2.76, 2.18, 33.63], [0.52, 3.82, 33.23], [0.62, 1.64, 33.05], [1.56, 2.43, 31.77], [2.75, 4.28, 31.59], [3.76, 1.89, 31.19], [0.62, 3.73, 31.02], [1.55, 4.54, 29.74], [1.66, 2.36, 29.54], [-0.59, 3.99, 29.17], [-0.47, 1.81, 28.95], [0.45, 2.6, 27.57], [1.69, 4.44, 27.59], [2.65, 2.05, 27.03], [-0.52, 3.95, 27.11], [2.71, 0.12, 37.85], [0.6, 6.03, 37.63], [-1.65, 7.66, 37.27], [2.83, 5.47, 37.26], [-0.61, 6.27, 35.85], [2.77, 0.08, 35.66], [1.6, 5.72, 35.28], [-1.54, 7.57, 35.09], [1.56, 0.34, 33.81], [-0.49, 6.2, 33.63], [1.6, 7.83, 33.23], [1.71, 5.65, 33.05], [-1.69, 6.45, 31.77], [1.67, 0.26, 31.59], [0.51, 5.91, 31.18], [1.7, 7.74, 31.0], [0.47, 0.52, 29.73], [-1.59, 6.37, 29.53], [0.51, 8.0, 29.13], [0.63, 5.84, 28.93], [1.59, 6.61, 27.51], [0.62, 0.43, 27.59], [-0.5, 6.06, 26.98], [0.64, 7.96, 26.97]], "largest_force_eV_per_A": 0.025}, "run_times": ["structure search with the learned potential PET-MAD and D3 (78 atoms): 129 s on 16 vCPUs (AMD EPYC).", "r²SCAN+rVV10 potentials and edges of a bulk crystal in our DFT code (5 atoms): 8 s on 16 vCPUs (AMD EPYC).", "HSE06 band edges of a bulk crystal in our DFT code (5 atoms): 8 s on 16 vCPUs (AMD EPYC).", "r²SCAN+rVV10 relaxation of a slab in our DFT code, 3 runs (30 to 78 atoms): 26 to 182 s each on 16 vCPUs (AMD EPYC, Intel Xeon).", "r²SCAN+rVV10 single point of a slab in our DFT code, 3 runs (30 to 78 atoms): 34 to 147 s each on 16 vCPUs (AMD EPYC, Intel Xeon)."]}